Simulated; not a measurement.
{"formula": "Fr2LiAlP2", "space_group": "Ibam", "property": "relaxed structure and formation energy", "method": {"name": "r²SCAN+rVV10", "program": "dft", "known_error": "On layered crystals in our tests, it missed measured formation enthalpies by 0.08 eV per atom and volumes by 1.9% on average."}, "notes": ["The values with spin–orbit coupling rest on a further run, with no atom moved. All the others leave it out.", "The hull is built from a list of measured and predicted phases of these elements, in the same method. Most of those were relaxed by a learned potential and then loosely by DFT, which in a few left the potential's cell as it was.", "Our list of phases has no other structure of this formula, so none was compared.", "Nearly all the compounds of Fr from which the hull is built are copies of like elements' compounds, so a missing competing phase is likelier than usual.", "Francium has no stable isotope, so this crystal is radioactive.", "The gap in r²SCAN+rVV10 is typically 20 to 30% too narrow, by our tests."], "structure": {"cell": {"a": 6.263, "b": 17.521, "c": 6.166}, "sites": [["Fr", "8j", 0.2285, 0.1709, 0], ["Li", "4a", 0, 0, 0.25], ["Al", "4b", 0.5, 0, 0.25], ["P", "8j", 0.2192, 0.4276, 0]], "relaxed_in": "r²SCAN+rVV10", "before_relaxation": {"source": "a guess, made by putting other elements into another crystal's structure, with its cell estimated from like compounds, by learned potentials and a fit to DFT's volumes", "space_group": "Ibam", "cell": {"a": 6.332, "b": 17.284, "c": 6.201}, "sites": [["Fr", "8j", 0.2243, 0.1716, 0], ["Li", "4a", 0, 0, 0.25], ["Al", "4b", 0.5, 0, 0.25], ["P", "8j", 0.2174, 0.4245, 0]]}}, "values": {"formation_energy_eV_per_atom": -0.739, "energy_above_hull_meV_per_atom": 0, "band_gap_eV": 1.8, "gap_is_direct": false, "least_direct_gap_eV": 1.96, "density_g_per_cm3": 5.32, "volume_Å3_per_atom": 28.19, "magnetic_order": "none", "formation_energy_with_spin_orbit_eV_per_atom": -0.745, "band_gap_with_spin_orbit_eV": 1.8, "least_direct_gap_with_spin_orbit_eV": 1.91, "dimensions_of_bonding": 2, "is_polar": false, "nearest_neighbours_Å": {"Al–P": 2.42, "Li–P": 2.66, "Fr–P": 3.53}, "neighbours": {"Fr": "6 P (4 at 3.53 to 3.63 and 2 at 4.28 to 4.50 Å), 2 Li at 3.66 Å, 2 Al at 3.77 Å and 6 Fr (2 at 4.15, 2 at 4.18 and 2 at 4.21 Å)", "Li": "4 P at 2.66 Å, 2 Li at 3.08 Å and 2 Al at 3.13 Å [LiP₄ tetrahedron, angles 97 to 123°]", "Al": "4 P at 2.42 Å, 2 Al at 3.08 Å and 2 Li at 3.13 Å [AlP₄ tetrahedron, angles 101 to 117°]", "P": "2 Al at 2.42 Å, 2 Li at 2.66 Å and 6 Fr (4 at 3.53 to 3.63 and 2 at 4.28 to 4.50 Å)"}, "lowest_mixture_of_other_formulas": [{"formula": "Fr3AlP2", "space_group": "P2_1/c", "share_of_atoms": 0.667, "formation_energy_eV_per_atom": -0.58, "structure_is_by_analogy": true}, {"formula": "Li3AlP2", "space_group": "Cmce", "share_of_atoms": 0.333, "formation_energy_eV_per_atom": -0.853, "structure_is_from": "our own calculations"}], "energy_above_that_mixture_meV_per_atom": -68}, "notes_on_the_results": {"notes": ["DFT reaches this structure both by itself and after a learned potential has taken the relaxation's first steps. No distortion of lower symmetry was looked for, except any that an order of spins or orbitals brings, so the crystal may be unstable against one.", "Through its 4 P, Li shares edges with 2 Li and 2 Al, and corners with 4 Al. Through its 4 P, Al shares edges with 2 Li and 2 Al, and corners with 4 Li. That count leaves out Fr.", "The strongest bonds, judged by their lengths, form layers, and the shortest contact between those is Fr–Fr at 4.15 Å.", "The formation energy is relative to bcc Fr (a calculated form, as the solid has never been made), bcc Li, fcc Al and black P (measured enthalpies usually start from red P or else from white P, which lies higher).", "The relaxed crystal is itself among the listed phases, one built by analogy with a form of Cs₂LiAlP₂.", "No moments survive from a start with parallel spins.", "The band gap is indirect, from a point near k = (0.43, 0.11, 0) to Γ. The least direct gap lies at Γ. Here k is in the reciprocal axes of the conventional cell."]}, "run_times": {"relaxation_and_ground_state": ["The learned potential PET-MAD, first guess at the structure, which DFT may not use (12 atoms): 13 s on 4 vCPUs (AMD EPYC).", "r²SCAN+rVV10 single point, 4 runs (12 atoms): from 28 s (24 k-points) to 98 s (24 k-points, spin-polarised) on 4 vCPUs (Intel Xeon), summing to 4.3 min.", "r²SCAN+rVV10 relaxation (12 atoms, 120 k-points, 14 steps): 3.3 min on 16 vCPUs (Intel Xeon).", "r²SCAN+rVV10 relaxation, 2 runs (12 atoms): 75 s (32 k-points, 3 steps) and 85 s (24 k-points, 4 steps) on 4 vCPUs (Intel Xeon).", "r²SCAN+rVV10 single point with band energies (12 atoms, 32 k-points, bands at 61 k-points): 16 s on 16 vCPUs (Intel Xeon).", "r²SCAN+rVV10 single point with band energies, 2 runs (12 atoms, 32 k-points): 33 s (bands at 15 k-points) and 38 s (bands at 11 k-points) on 4 vCPUs (Intel Xeon).", "r²SCAN+rVV10+SOC single point with band energies (12 atoms, 24 k-points, bands at 12 k-points): 30 s on 16 vCPUs (Intel Xeon).", "Together these used 98 vCPU-minutes."]}}